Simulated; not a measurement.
{"material": "I-42d AgInS₂(101) on P6₃/mmc MoSe₂(0001)", "family": "junctions of semiconductors and insulators", "design": {"substrate": "MoSe2", "film": "AgInS2", "fit": 1}, "method": "One abrupt interface between two stoichiometric slabs in vacuum, at 0 K, with the film strained to the substrate. Indices are on the axes of each space group's standard setting. Each crystal was relaxed beforehand in r²SCAN+rVV10 in VASP. The learned potential PET-MAD ranked its faces and endings, and with D3 chose the arrangement, and but for magnetic metals and some other magnets set the film's thinning and inner displacements and each slab's far face, which DFT holds as they are. r²SCAN+rVV10 in our DFT code (PAW, 480 eV, dipole correction) relaxed up to 6 Å on each side of the interface, and the same atoms of each slab alone, for up to three pairs of endings. The values are those of the pair with the highest work of separation less the cost of its two cuts, which is the potential's less what the bare slabs gain in DFT. Band edges are those of the unstrained bulk crystals in HSE06, plus any spin–orbit shift from r²SCAN in VASP, lined up by the atoms' potentials in each slab's middle, and followed to the interface along any field there.", "check_against_measurements": {"summary": "The valence offsets were compared with published measurements on 103 pairs, whatever face was measured, and the conduction offsets on 40, many of them derived from measured gaps. They were 0.91 and 0.93 eV off (root mean square). Half of the valence offsets were within 0.38 eV, but 19 missed by over 1 eV, and the worst by 3.9 eV. Sorted afterwards, those with a face that is said to be made neutral by a partly filled plane, or with a warning of a field, did no better than predicting no change, and those with a gap of over 6 eV were about 1.2 eV off. The work and the dipole are unchecked. About a fifth of the library was added after this comparison: most of its magnets, ordered alloys and semimetals, every crystal of over 24 atoms, and those with Pr, Nd or a noble gas.", "properties": {"valence offset": {"bar": "missed, with a mean error in a change of 0.92 eV, against a bar of 0.35 and 1.76 for predicting no change", "least_change_taken_as_resolved": "0.95 eV"}, "conduction offset": {"bar": "missed, with a mean error in a change of 0.70 eV, against a bar of 0.35 and 1.42 for predicting no change", "least_change_taken_as_resolved": "0.95 eV"}}}, "known_limit": "Our DFT code often warns that a k-mesh, which is shifted off Γ, lacks the crystal's symmetry. For 107 bulk crystals with that warning, the HSE06 gaps were within 0.1 eV of VASP's. Its effect on the slabs is untested.", "warnings": ["Nothing tests how far the two crystals would react in time, or whether this interface could be grown. Other faces, endings or oxygen contents can give very different values."], "substrate": {"formula": "MoSe2", "space_group": "P6_3/mmc", "lattice_lengths_A": [3.31, 3.31, 13.126], "face": "(0001)", "cells_in_the_ending": 1, "outer_planes_before_relaxing": "Se, Mo at 1.7 Å", "on_the_relaxed_bare_face": "each element's outermost atom lies at a depth of 0.0 Å for Se and 1.7 Å for Mo", "hse06_gap_eV": 1.4, "r2scan_rvv10_gap_without_spin_orbit_coupling_eV": 1.0, "spin_orbit_coupling_included": true, "bare_ionisation_energy_eV": 5.4, "bare_electron_affinity_eV": 4.0}, "film": {"formula": "AgInS2", "space_group": "I-42d", "lattice_lengths_A": [5.877, 5.877, 11.228], "face": "(101)", "cells_in_the_ending": 1, "outer_planes_before_relaxing": "Ag, S at 0.7 Å, Ag at 1.3 Å, S at 2.0 Å", "on_the_relaxed_bare_face": "each element's outermost atom lies at a depth of 0.0 Å for S, 0.6 Å for Ag and 2.1 Å for In", "note": "The lattice lengths are the unstrained crystal's, and the bare levels the strained film's.", "hse06_gap_eV": 1.45, "r2scan_rvv10_gap_without_spin_orbit_coupling_eV": 0.78, "spin_orbit_coupling_included": true, "bare_ionisation_energy_eV": 6.26, "bare_electron_affinity_eV": 4.81}, "fit": "2 cells of AgInS₂(101) on 8 of MoSe₂(0001), with [010] along [1-100], in 75.9 Å² and 176 atoms; the film is strained by +4.5% and −2.5% in the plane and −0.7% along its normal", "values": {"valence_offset_eV": -0.66, "conduction_offset_eV": -0.61, "work_of_separation_J_per_m2": 0.27, "shortest_distance_across_A": 3.09, "interface_dipole_eV": 0.21, "alignment": "staggered (type II), with the lower conduction edge in AgInS₂ and the higher valence edge in MoSe₂"}, "standard_errors": {}, "definitions": {"valence_offset_eV": "The film's valence edge less the substrate's.", "conduction_offset_eV": "The film's conduction edge less the substrate's.", "work_of_separation_J_per_m2": "The energy to part the interface into two relaxed slabs, with the film still strained.", "shortest_distance_across_A": "The shortest distance between an atom of the substrate and one of the film.", "interface_dipole_eV": "How far joining raises the film's levels against the substrate's, from where a common vacuum level puts them."}, "search": ["the learned potential PET-MAD, with D3's dispersion, relaxed 32 placings of 2 pairs of endings, and has a work of separation of 0.29 J/m² for this one", "MoSe₂ ends, before relaxing and in one cell of its face, in Se, Mo at 1.7 Å", "AgInS₂ ends, before relaxing and in one cell of its face, in Ag, S at 0.7 Å, Ag at 1.3 Å, S at 2.0 Å"], "other_endings": ["in the same DFT with AgInS₂ ending in S, In at 0.6 Å, S at 1.2 Å, In at 1.9 Å, which ranks 0.04 J/m² behind: valence offset −0.92 eV, conduction offset −0.87 eV, dipole +0.15 eV and work of separation 0.24 J/m², with a bare ionisation energy of 6.46 eV for AgInS₂ and S–Se nearest across (its joined cell's furthest atom, of In, moved 0.77 Å)"], "bonding": "shortest distance across 3.09 Å (Ag–Se, the film's atom first); contacts within 1.17 times their covalent radii and 0.7 Å of both atoms' shortest: Ag–Se 1.3 per nm² at 3.09 Å", "structure": {"cell_A": [[0.0, 5.733, 0.0], [-13.24, 0.0, 0.0], [0.0, 0.0, 64.0]], "symbols": "Se Mo Se Se Mo Se Se Mo Se Se Mo Se Se Mo Se Se Mo Se Se Mo Se Se Mo Se Se Mo Se Se Mo Se Se Mo Se Se Mo Se Se Mo Se Se Mo Se Se Mo Se Se Mo Se Se Mo Se Se Mo Se Se Mo Se Se Mo Se Se Mo Se Se Mo Se Se Mo Se Se Mo Se Se Mo Se Se Mo Se Se Mo Se Se Mo Se Se Mo Se Se Mo Se Se Mo Se Se Mo Se S In S In S Ag S Ag S In S In S Ag S Ag S In S In S Ag S Ag S In S In S Ag S Ag S In S In S Ag S Ag S In S In S Ag S Ag S In S In S Ag S Ag S In S In S Ag S Ag S In S In S Ag S Ag S In S In S Ag S Ag", "substrate_atoms": 96, "positions_from_the_learned_potential_A": [[-8.27, 0.96, 6.78], [-9.93, 1.91, 8.43], [-8.27, 0.95, 10.08], [-9.93, 1.91, 13.37], [-8.27, 0.96, 15.03], [-9.93, 1.91, 16.69], [-8.27, 0.96, 19.93], [-9.93, 1.91, 21.59], [-8.27, 0.96, 23.25], [-9.93, 1.95, 26.55], [-8.26, 1.0, 28.19], [-9.93, 1.97, 29.82], [-9.93, 3.82, 6.78], [-11.58, 4.78, 8.43], [-9.93, 3.82, 10.08], [-11.58, 4.78, 13.37], [-9.93, 3.82, 15.03], [-11.58, 4.78, 16.69], [-9.93, 3.82, 19.93], [-11.58, 4.78, 21.59], [-9.93, 3.82, 23.25], [-11.59, 4.82, 26.54], [-9.92, 3.87, 28.18], [-11.59, 4.81, 29.84], [-4.96, 0.96, 6.78], [-6.62, 1.91, 8.43], [-4.96, 0.95, 10.08], [-6.62, 1.91, 13.37], [-4.96, 0.96, 15.03], [-6.62, 1.91, 16.69], [-4.96, 0.96, 19.93], [-6.62, 1.91, 21.59], [-4.96, 0.96, 23.25], [-6.62, 1.95, 26.53], [-4.97, 0.99, 28.17], [-6.61, 1.95, 29.85], [-6.62, 3.82, 6.78], [-8.27, 4.78, 8.43], [-6.62, 3.82, 10.08], [-8.27, 4.78, 13.37], [-6.62, 3.82, 15.03], [-8.27, 4.78, 16.69], [-6.62, 3.82, 19.93], [-8.27, 4.78, 21.59], [-6.62, 3.82, 23.25], [-8.27, 4.82, 26.53], [-6.62, 3.86, 28.19], [-8.27, 4.82, 29.85], [-1.65, 0.96, 6.78], [-3.31, 1.91, 8.43], [-1.65, 0.95, 10.08], [-3.31, 1.91, 13.37], [-1.66, 0.96, 15.03], [-3.31, 1.91, 16.69], [-1.66, 0.96, 19.93], [-3.31, 1.91, 21.59], [-1.66, 0.96, 23.25], [-3.3, 1.94, 26.53], [-1.64, 0.98, 28.19], [-3.31, 1.93, 29.81], [-3.31, 3.82, 6.78], [-4.96, 4.78, 8.43], [-3.31, 3.82, 10.08], [-4.96, 4.78, 13.37], [-3.31, 3.82, 15.03], [-4.96, 4.78, 16.69], [-3.31, 3.82, 19.93], [-4.96, 4.78, 21.59], [-3.31, 3.82, 23.25], [-4.96, 4.81, 26.53], [-3.3, 3.86, 28.19], [-4.96, 4.82, 29.83], [-11.58, 0.96, 6.78], [-13.24, 1.91, 8.43], [-11.58, 0.95, 10.08], [0.0, 1.91, 13.37], [-11.58, 0.96, 15.03], [0.0, 1.91, 16.69], [-11.58, 0.96, 19.93], [0.0, 1.91, 21.59], [-11.58, 0.96, 23.25], [-13.23, 1.95, 26.54], [-11.59, 1.0, 28.2], [-0.0, 1.95, 29.86], [-13.24, 3.82, 6.78], [-1.65, 4.78, 8.43], [-13.24, 3.82, 10.08], [-1.66, 4.78, 13.37], [0.0, 3.82, 15.03], [-1.66, 4.78, 16.69], [0.0, 3.82, 19.93], [-1.66, 4.78, 21.59], [0.0, 3.82, 23.25], [-1.65, 4.81, 26.53], [-0.0, 3.86, 28.19], [-1.66, 4.81, 29.85], [-0.12, 2.95, 57.22], [-4.93, 4.87, 56.0], [-2.75, 0.15, 56.34], [-0.88, 4.5, 55.52], [-12.08, 0.02, 54.69], [-3.35, 1.43, 54.26], [-1.54, 3.12, 53.52], [-12.81, 1.69, 52.88], [-4.11, 0.15, 52.17], [-2.15, 4.49, 51.56], [-0.15, 0.1, 50.93], [-4.77, 1.62, 50.29], [-2.81, 3.02, 49.68], [-0.77, 1.67, 49.01], [-5.36, 0.21, 48.34], [-3.32, 4.55, 47.68], [-1.26, 0.15, 47.0], [-12.54, 4.49, 46.39], [-3.92, 2.96, 45.76], [-1.93, 1.62, 45.12], [-13.21, 3.02, 44.51], [-4.54, 4.53, 43.84], [-2.51, 0.21, 43.17], [-0.47, 4.55, 42.51], [-5.04, 3.02, 41.83], [-3.07, 1.62, 41.22], [-1.07, 2.96, 40.59], [-12.32, 1.62, 39.96], [-3.74, 0.16, 39.34], [-1.69, 4.53, 38.67], [-12.9, 0.21, 38.0], [-4.24, 1.72, 37.37], [-2.2, 3.03, 36.67], [-0.29, 1.59, 36.04], [-4.89, 0.08, 35.49], [-2.9, 4.46, 34.76], [-0.82, 0.03, 34.16], [-5.03, 1.91, 33.87], [-3.61, 3.48, 32.66], [-2.08, 1.7, 33.02], [-6.74, 0.08, 57.22], [-11.55, 2.0, 56.0], [-9.37, 3.02, 56.34], [-7.5, 1.63, 55.52], [-5.46, 2.88, 54.69], [-9.97, 4.3, 54.26], [-8.16, 0.25, 53.52], [-6.19, 4.56, 52.88], [-10.73, 3.02, 52.17], [-8.77, 1.62, 51.56], [-6.77, 2.96, 50.93], [-11.39, 4.49, 50.29], [-9.43, 0.16, 49.68], [-7.39, 4.53, 49.01], [-11.98, 3.07, 48.34], [-9.94, 1.68, 47.68], [-7.88, 3.02, 47.0], [-5.92, 1.62, 46.39], [-10.54, 0.1, 45.76], [-8.55, 4.49, 45.12], [-6.59, 0.16, 44.51], [-11.16, 1.67, 43.84], [-9.13, 3.07, 43.17], [-7.09, 1.68, 42.51], [-11.66, 0.15, 41.83], [-9.69, 4.49, 41.22], [-7.69, 0.1, 40.59], [-5.7, 4.49, 39.96], [-10.36, 3.02, 39.34], [-8.31, 1.67, 38.67], [-6.28, 3.07, 38.0], [-10.81, 4.66, 37.41], [-8.78, 0.17, 36.65], [-6.89, 4.44, 36.02], [-11.46, 2.89, 35.62], [-9.53, 1.56, 34.73], [-7.48, 2.92, 34.11], [-11.58, 4.7, 34.01], [-10.37, 0.57, 32.68], [-8.77, 4.54, 32.89]], "relaxed_positions_A": [[-8.27, 0.96, 6.78], [-9.93, 1.91, 8.43], [-8.27, 0.95, 10.08], [-9.93, 1.91, 13.37], [-8.27, 0.96, 15.03], [-9.93, 1.91, 16.69], [-8.27, 0.96, 19.93], [-9.93, 1.91, 21.59], [-8.27, 0.96, 23.25], [-9.93, 1.95, 26.51], [-8.27, 1.0, 28.17], [-9.92, 1.98, 29.81], [-9.93, 3.82, 6.78], [-11.58, 4.78, 8.43], [-9.93, 3.82, 10.08], [-11.58, 4.78, 13.37], [-9.93, 3.82, 15.03], [-11.58, 4.78, 16.69], [-9.93, 3.82, 19.93], [-11.58, 4.78, 21.59], [-9.93, 3.82, 23.25], [-11.59, 4.82, 26.51], [-9.93, 3.87, 28.16], [-11.59, 4.81, 29.82], [-4.96, 0.96, 6.78], [-6.62, 1.91, 8.43], [-4.96, 0.95, 10.08], [-6.62, 1.91, 13.37], [-4.96, 0.96, 15.03], [-6.62, 1.91, 16.69], [-4.96, 0.96, 19.93], [-6.62, 1.91, 21.59], [-4.96, 0.96, 23.25], [-6.63, 1.94, 26.5], [-4.97, 0.98, 28.15], [-6.61, 1.94, 29.83], [-6.62, 3.82, 6.78], [-8.27, 4.78, 8.43], [-6.62, 3.82, 10.08], [-8.27, 4.78, 13.37], [-6.62, 3.82, 15.03], [-8.27, 4.78, 16.69], [-6.62, 3.82, 19.93], [-8.27, 4.78, 21.59], [-6.62, 3.82, 23.25], [-8.27, 4.82, 26.51], [-6.61, 3.85, 28.16], [-8.27, 4.81, 29.82], [-1.65, 0.96, 6.78], [-3.31, 1.91, 8.43], [-1.65, 0.95, 10.08], [-3.31, 1.91, 13.37], [-1.66, 0.96, 15.03], [-3.31, 1.91, 16.69], [-1.66, 0.96, 19.93], [-3.31, 1.91, 21.59], [-1.66, 0.96, 23.25], [-3.31, 1.94, 26.5], [-1.65, 0.98, 28.16], [-3.31, 1.92, 29.79], [-3.31, 3.82, 6.78], [-4.96, 4.78, 8.43], [-3.31, 3.82, 10.08], [-4.96, 4.78, 13.37], [-3.31, 3.82, 15.03], [-4.96, 4.78, 16.69], [-3.31, 3.82, 19.93], [-4.96, 4.78, 21.59], [-3.31, 3.82, 23.25], [-4.96, 4.8, 26.5], [-3.31, 3.85, 28.17], [-4.97, 4.82, 29.81], [-11.58, 0.96, 6.78], [-13.24, 1.91, 8.43], [-11.58, 0.95, 10.08], [0.0, 1.91, 13.37], [-11.58, 0.96, 15.03], [0.0, 1.91, 16.69], [-11.58, 0.96, 19.93], [0.0, 1.91, 21.59], [-11.58, 0.96, 23.25], [-13.23, 1.94, 26.51], [-11.58, 1.0, 28.17], [-0.0, 1.94, 29.84], [-13.24, 3.82, 6.78], [-1.65, 4.78, 8.43], [-13.24, 3.82, 10.08], [-1.66, 4.78, 13.37], [0.0, 3.82, 15.03], [-1.66, 4.78, 16.69], [0.0, 3.82, 19.93], [-1.66, 4.78, 21.59], [0.0, 3.82, 23.25], [-1.65, 4.8, 26.51], [-0.0, 3.85, 28.17], [-1.66, 4.81, 29.83], [-0.1, 2.95, 57.24], [-4.9, 4.87, 56.02], [-2.73, 0.16, 56.36], [-0.86, 4.5, 55.53], [-12.05, 0.02, 54.7], [-3.33, 1.44, 54.27], [-1.52, 3.12, 53.54], [-12.78, 1.69, 52.9], [-4.09, 0.16, 52.19], [-2.12, 4.49, 51.57], [-0.12, 0.1, 50.95], [-4.75, 1.62, 50.31], [-2.79, 3.03, 49.69], [-0.74, 1.67, 49.02], [-5.33, 0.21, 48.36], [-3.3, 4.55, 47.69], [-1.24, 0.16, 47.02], [-12.52, 4.49, 46.4], [-3.9, 2.97, 45.78], [-1.9, 1.62, 45.14], [-13.18, 3.03, 44.52], [-4.52, 4.54, 43.85], [-2.49, 0.21, 43.19], [-0.45, 4.55, 42.53], [-5.01, 3.02, 41.85], [-3.05, 1.62, 41.23], [-1.05, 2.97, 40.61], [-12.3, 1.62, 39.97], [-3.72, 0.16, 39.35], [-1.67, 4.54, 38.69], [-12.88, 0.21, 38.02], [-4.23, 1.7, 37.37], [-2.2, 3.04, 36.69], [-0.28, 1.59, 36.06], [-4.89, 0.09, 35.5], [-2.9, 4.47, 34.78], [-0.82, 0.05, 34.18], [-5.03, 1.9, 33.86], [-3.62, 3.49, 32.68], [-2.11, 1.69, 33.03], [-6.72, 0.08, 57.24], [-11.52, 2.01, 56.02], [-9.35, 3.02, 56.36], [-7.48, 1.64, 55.53], [-5.43, 2.89, 54.7], [-9.95, 4.3, 54.27], [-8.14, 0.25, 53.54], [-6.16, 4.56, 52.9], [-10.71, 3.02, 52.19], [-8.74, 1.62, 51.57], [-6.74, 2.97, 50.95], [-11.37, 4.49, 50.31], [-9.41, 0.16, 49.69], [-7.36, 4.54, 49.02], [-11.95, 3.08, 48.36], [-9.92, 1.69, 47.69], [-7.86, 3.02, 47.02], [-5.9, 1.62, 46.4], [-10.52, 0.1, 45.78], [-8.52, 4.49, 45.14], [-6.56, 0.16, 44.52], [-11.14, 1.67, 43.85], [-9.11, 3.08, 43.19], [-7.07, 1.69, 42.53], [-11.63, 0.16, 41.85], [-9.67, 4.49, 41.23], [-7.67, 0.1, 40.61], [-5.68, 4.49, 39.97], [-10.34, 3.03, 39.35], [-8.29, 1.67, 38.69], [-6.26, 3.08, 38.02], [-10.82, 4.62, 37.39], [-8.78, 0.18, 36.67], [-6.89, 4.44, 36.04], [-11.46, 2.9, 35.6], [-9.51, 1.57, 34.73], [-7.47, 2.94, 34.13], [-11.6, 4.68, 33.97], [-10.36, 0.57, 32.69], [-8.76, 4.53, 32.86]], "largest_force_eV_per_A": 0.04}, "notes_on_the_results": {"warnings": ["Alone, the slab of AgInS₂ has rearranged, moving an atom of Ag by 1.2 Å, much as in the joined cell. Its bare levels are that slab's, and the work is measured against it."]}, "run_times": ["structure search with the learned potential PET-MAD and D3 (176 atoms): 400 s on 16 vCPUs (AMD EPYC).", "r²SCAN+rVV10 potentials and edges of a bulk crystal in our DFT code, 2 runs (6 to 8 atoms): 5 to 7 s each on 16 vCPUs (AMD EPYC).", "HSE06 band edges of a bulk crystal in our DFT code, 2 runs (6 to 8 atoms): 9 to 20 s each on 16 vCPUs (AMD EPYC).", "r²SCAN+rVV10 relaxation of a slab in our DFT code, 5 runs (80 to 176 atoms): 59 to 1,325 s each on 16 vCPUs (AMD EPYC).", "r²SCAN+rVV10 single point of a slab in our DFT code, 5 runs (80 to 176 atoms): 65 to 436 s each on 16 vCPUs (AMD EPYC)."]}